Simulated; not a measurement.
{"formula": "Ba2BiCmO6", "space_group": "P2_1/c", "property": "phonon spectrum", "method": {"name": "harmonic phonons by finite displacements in r²SCAN", "program": "The DFT code for the forces and phonopy 4.13 for the interpolation, with our own scripts for the force constants and sums", "known_error": "In our tests of r²SCAN on magnetic insulators, mostly with a U, the highest optical frequency at Γ, without any longitudinal shift, was typically 1% from the measured one and at worst 35% (17 crystals), and the entropy, which lacks the spins' part, up to 22% too low (4)."}, "notes": ["The force constants are from frozen waves at 8 distinct wavevectors, on a superlattice that is at least 12 Å across.", "Its magnetic state has less symmetry than its space group, as has any distortion that comes with it, which can split modes, and where it makes two kinds of one named point, the softer is listed.", "The LO–TO splitting is from Born charges and ε∞ found by perturbation theory with PBEsol+U, on the crystal as relaxed in PBEsol+U, with a U of 4 eV on Cm, so the longitudinal modes and the highest frequency are less sure than the rest.", "The sums over the modes are given whether or not the crystal survives to each temperature, and leave out anharmonicity, thermal expansion and the spins' part.", "An instability between the calculated wavevectors could be missed, as could a weak one to a uniform strain.", "The Debye temperature is that of a Debye spectrum with the same mean frequency, and can lie far from the usual one, which rests on the sound waves.", "The dispersion's lines are in the reciprocal axes of the conventional cell, and run from Γ up to the wave that doubles the primitive cell. A point with * is interpolated, which is least sure for the lowest branches, and can make a real mode imaginary. At ζ = 0 the longitudinal modes have their shift for that direction. The moments make some equivalent directions unlike. Each line is only one of those, and its indices don't say which.", "Wavevectors q are in the reciprocal axes of the conventional cell.", "The vibrations are calculated without spin–orbit coupling, which can shift them with such heavy atoms.", "We haven't tested the vibrations of any compound of Np, Pu, Am or Cm against measurement.", "The remaining notes are on the crystal's structure and ground state.", "Nearly all the compounds of Cm from which the hull is built are copies of like elements' compounds, so a missing competing phase is likelier than usual.", "The ground state's band edges weren't searched for again with spin–orbit coupling, so its gap with that may be too wide. The ground state's two gaps alone don't show whether spin–orbit coupling has inverted the bands.", "With spin–orbit coupling a gap in r²SCAN is usually too narrow, unless the bands are inverted, so it needn't be nearer the real one than the gap without.", "r²SCAN can choose the wrong magnetic order, or give one to a crystal that really has none."], "structure": {"cell": {"a": 6.189, "b": 6.148, "c": 10.637, "beta": 125.28}, "sites": [["Ba", "4e", 0.2435, 0.0096, 0.7488], ["Bi", "2a", 0, 0, 0], ["Cm", "2d", 0.5, 0, 0.5], ["O", "4e", 0.1895, 0.2453, 0.464], ["O", "4e", 0.2155, 0.7285, 0.4641], ["O", "4e", 0.3058, 0.006, 0.2392]], "relaxed_in": "r²SCAN", "starting_structure": "a guess, made by putting other elements into another crystal's structure, with its cell estimated from like compounds, by learned potentials and a fit to DFT's volumes"}, "values": {"has_imaginary_modes": false, "highest_frequency_cm-1": 623, "optical_frequencies_at_gamma_cm-1": [29, 61, 61, 62, 66, 77, 82, 85, 88, 90, 93, 93, 96, 99, 99, 109, 112, 115, 137, 140, 143, 144, 151, 165, 168, 183, 184, 200, 207, 215, 226, 230, 237, 243, 251, 261, 263, 270, 291, 293, 311, 319, 331, 362, 369, 489, 494, 496, 497, 504, 504, 507, 509, 509, 564, 578, 616], "frequencies_at_zone_boundary_cm-1": {"q = (0, 0, 1/2)": [26, 27, 44, 44, 64, 64, 78, 78, 81, 81, 85, 85, 91, 91, 102, 102, 104, 104, 112, 112, 114, 114, 142, 142, 154, 154, 161, 162, 189, 190, 197, 198, 218, 218, 238, 238, 243, 243, 271, 271, 297, 297, 318, 318, 346, 346, 350, 350, 492, 492, 496, 496, 506, 506, 509, 509, 566, 566, 600, 600], "q = (1/2, 0, 0)": [50, 53, 59, 62, 67, 68, 72, 72, 73, 78, 83, 87, 87, 101, 107, 116, 116, 118, 127, 131, 132, 132, 135, 138, 145, 145, 147, 155, 168, 173, 179, 185, 223, 229, 243, 257, 261, 262, 267, 278, 282, 285, 299, 301, 361, 365, 370, 373, 459, 459, 460, 460, 517, 518, 518, 519, 565, 565, 606, 606], "q = (0, 1/2, 1/2)": [52, 53, 66, 66, 68, 68, 75, 75, 77, 78, 89, 89, 106, 107, 118, 119, 122, 122, 131, 131, 132, 132, 142, 142, 142, 142, 151, 151, 184, 184, 209, 209, 212, 213, 237, 238, 268, 268, 286, 287, 287, 288, 304, 305, 347, 347, 352, 352, 456, 456, 467, 467, 516, 517, 522, 522, 563, 563, 606, 606], "q = (1/2, 0, 1/2)": [52, 52, 57, 57, 70, 71, 71, 71, 76, 76, 87, 87, 94, 94, 101, 102, 112, 112, 126, 126, 127, 127, 137, 138, 149, 149, 152, 152, 187, 187, 188, 189, 221, 222, 246, 246, 256, 256, 268, 268, 291, 291, 299, 299, 362, 362, 373, 373, 460, 460, 492, 492, 501, 501, 518, 518, 565, 565, 608, 608], "q = (0, 1/2, 0)": [57, 57, 61, 61, 70, 70, 74, 74, 85, 85, 89, 89, 95, 95, 113, 114, 116, 116, 120, 120, 136, 136, 148, 148, 152, 152, 159, 160, 185, 185, 211, 211, 224, 224, 234, 234, 252, 252, 277, 277, 292, 292, 312, 312, 342, 342, 356, 356, 467, 467, 492, 492, 500, 500, 522, 522, 563, 563, 608, 608], "q = (1/2, 1/2, 1/2)": [60, 60, 62, 62, 73, 73, 74, 74, 77, 77, 83, 83, 86, 87, 92, 92, 96, 97, 131, 132, 140, 140, 144, 145, 153, 153, 184, 184, 202, 202, 203, 204, 220, 221, 243, 243, 269, 269, 273, 273, 280, 280, 281, 282, 367, 368, 368, 368, 492, 492, 497, 498, 501, 502, 506, 507, 563, 564, 619, 623], "q = (1/2, 1/2, 0)": [63, 63, 69, 69, 71, 71, 74, 74, 75, 76, 82, 82, 89, 89, 90, 90, 126, 126, 130, 130, 137, 137, 141, 141, 150, 151, 169, 169, 192, 193, 214, 214, 230, 230, 244, 244, 266, 266, 274, 274, 280, 280, 284, 284, 366, 366, 367, 367, 476, 476, 498, 499, 499, 500, 515, 515, 563, 563, 619, 619]}, "dispersion_cm-1": {"(ζ, 0, 0)": {"ζ = 0": [0, 0, 0, 29, 61, 61, 62, 66, 77, 82, 85, 88, 90, 93, 93, 96, 99, 101, 112, 113, 115, 137, 140, 144, 146, 165, 168, 174, 183, 184, 200, 207, 215, 230, 230, 237, 245, 255, 263, 269, 291, 293, 311, 319, 331, 346, 362, 369, 489, 495, 497, 500, 504, 504, 509, 509, 564, 578, 585, 616], "ζ = 1/4*": [37, 40, 48, 59, 70, 72, 73, 74, 76, 82, 86, 90, 90, 92, 95, 100, 102, 108, 112, 113, 120, 125, 138, 143, 146, 153, 162, 168, 181, 184, 195, 196, 219, 230, 238, 248, 251, 254, 257, 273, 283, 299, 303, 312, 347, 361, 364, 367, 474, 475, 476, 480, 510, 511, 515, 519, 565, 568, 599, 610], "ζ = 1/2": [50, 53, 59, 62, 67, 68, 72, 72, 73, 78, 83, 87, 87, 101, 107, 116, 116, 118, 127, 131, 132, 132, 135, 138, 145, 145, 147, 155, 168, 173, 179, 185, 223, 229, 243, 257, 261, 262, 267, 278, 282, 285, 299, 301, 361, 365, 370, 373, 459, 459, 460, 460, 517, 518, 518, 519, 565, 565, 606, 606]}, "(0, ζ, 0)": {"ζ = 0": [0, 0, 0, 29, 61, 61, 62, 66, 77, 82, 85, 90, 92, 93, 96, 99, 99, 107, 109, 112, 115, 137, 140, 143, 151, 165, 168, 168, 183, 184, 202, 207, 215, 226, 232, 243, 251, 261, 263, 270, 291, 292, 311, 319, 321, 331, 363, 369, 489, 494, 496, 504, 504, 507, 509, 509, 564, 578, 585, 616], "ζ = 1/4*": [32, 35, 51, 63, 66, 67, 73, 77, 81, 87, 88, 89, 91, 96, 98, 100, 103, 106, 119, 121, 123, 136, 136, 145, 151, 159, 165, 168, 181, 198, 199, 208, 222, 226, 230, 242, 248, 260, 265, 272, 288, 297, 312, 323, 324, 334, 359, 366, 480, 482, 490, 494, 499, 502, 519, 522, 563, 569, 598, 613], "ζ = 1/2": [57, 57, 61, 61, 70, 70, 74, 74, 85, 85, 89, 89, 95, 95, 113, 114, 116, 116, 120, 120, 136, 136, 148, 148, 152, 152, 159, 160, 185, 185, 211, 211, 224, 224, 234, 234, 252, 252, 277, 277, 292, 292, 312, 312, 342, 342, 356, 356, 467, 467, 492, 492, 500, 500, 522, 522, 563, 563, 608, 608]}, "(0, 0, ζ)": {"ζ = 0": [0, 0, 0, 29, 61, 61, 62, 66, 77, 82, 85, 88, 90, 93, 93, 96, 99, 108, 109, 112, 115, 137, 140, 144, 151, 165, 168, 171, 183, 184, 200, 208, 215, 227, 230, 237, 249, 261, 263, 270, 291, 293, 311, 319, 331, 333, 362, 369, 489, 496, 497, 504, 504, 507, 509, 509, 564, 578, 580, 616], "ζ = 1/4*": [19, 22, 28, 48, 57, 61, 64, 74, 78, 79, 85, 90, 91, 93, 96, 100, 103, 107, 109, 110, 113, 130, 137, 147, 153, 163, 164, 165, 184, 187, 203, 205, 209, 225, 233, 239, 246, 251, 264, 280, 283, 305, 308, 326, 330, 338, 358, 364, 489, 496, 497, 500, 504, 507, 509, 509, 564, 571, 589, 611], "ζ = 1/2": [26, 27, 44, 44, 64, 64, 78, 78, 81, 81, 85, 85, 91, 91, 102, 102, 104, 104, 112, 112, 114, 114, 142, 142, 154, 154, 161, 162, 189, 190, 197, 198, 218, 218, 238, 238, 243, 243, 271, 271, 297, 297, 318, 318, 346, 346, 350, 350, 492, 492, 496, 496, 506, 506, 509, 509, 566, 566, 600, 600]}}, "density_of_states": {"bin_width_cm-1": 40, "percent_of_modes": [1, 15, 15, 13, 7, 7, 9, 6, 3, 4, 0, 3, 9, 1, 4, 3]}, "mean_frequency_cm-1": 243, "mean_frequency_by_element_cm-1": {"Ba": 92, "Bi": 163, "Cm": 113, "O": 328}, "debye_temperature_of_the_mean_frequency_K": 465, "widest_gap_cm-1": 82, "branch_groups": [{"branches": 48, "range_cm-1": [0, 374], "kinetic_energy_percent": {"O": 50, "Ba": 25, "Cm": 12, "Bi": 12}}, {"branches": 8, "range_cm-1": [456, 528], "kinetic_energy_percent": {"O": 98}}, {"branches": 4, "range_cm-1": [561, 623], "kinetic_energy_percent": {"O": 98}}], "zero_point_energy_meV_per_atom": 45.1, "vibrational_free_energy_meV_per_atom": {"50 K": 45, "100 K": 41, "200 K": 25, "298 K": -1, "600 K": -120, "1000 K": -336}, "vibrational_entropy_J_per_K_mol_atoms": {"50 K": 3.5, "100 K": 10.1, "200 K": 21.1, "298 K": 29.2, "600 K": 45.3, "1000 K": 57.7}, "isochoric_heat_capacity_J_per_K_mol_atoms": {"50 K": 6.5, "100 K": 12.7, "200 K": 18.9, "298 K": 21.6, "600 K": 24.0, "1000 K": 24.6}, "isochoric_specific_heat_at_298_K_J_per_g_K": 0.261, "mean_on_site_force_constant_N_per_m": {"Ba": 82, "Bi": 444, "Cm": 233, "O": 124}, "rms_displacement_along_one_axis_at_298_K_Å": {"Ba": 0.097, "Bi": 0.058, "Cm": 0.067, "O": 0.115}, "rms_displacement_along_one_axis_at_0_K_Å": {"Ba": 0.039, "Bi": 0.026, "Cm": 0.027, "O": 0.067}, "rms_displacement_by_axis_at_298_K_Å": {"Ba": {"a": 0.091, "b": 0.104, "c": 0.093}, "Bi": {"a": 0.058, "b": 0.059, "c": 0.058}, "Cm": {"a": 0.066, "b": 0.067, "c": 0.067}, "O": {"a": 0.11, "b": 0.123, "c": 0.11}}}, "ground_state": {"method": "r²SCAN", "program": "dft", "energy_above_hull_meV_per_atom": 0, "magnetic_order": "antiferromagnetic"}, "notes_on_the_results": {"notes": ["The optical frequencies at Γ are without the shift of the longitudinal modes, which takes none above the highest.", "The zone's boundary is listed only where a wave doubles the cell. The softest mode there has 49% of its kinetic energy on Ba, 31% on O and 13% on Cm, and moves the atoms mostly along b. O moves furthest.", "The forces are those of its calculated antiferromagnetic order at 0 K.", "The remaining notes are on the crystal's structure and ground state.", "At its size, the gap in r²SCAN is typically 20 to 40% too narrow, by our tests, and can be under half the real one."]}, "run_times": {"this_property": ["r²SCAN single point, 289 runs (spin-polarised): from 2.0 min (40 atoms, 32 k-points) to 19 min (80 atoms, 16 k-points) on 16 vCPUs (Intel Xeon), summing to 37 h.", "PBEsol+U single point, 2 runs (40 atoms, spin-polarised): 46 s (16 k-points) and 90 s (54 k-points) on 16 vCPUs (Intel Xeon).", "PBEsol+U relaxation (40 atoms, 16 k-points, spin-polarised, 13 steps): 11 min on 16 vCPUs (Intel Xeon).", "PBEsol+U single point with band energies, 2 runs (40 atoms, 54 k-points, spin-polarised): 2.9 min (bands at 33 k-points) and 13 min (bands at 100 k-points) on 16 vCPUs (Intel Xeon).", "PBEsol+U DFPT permittivity and Born charges with their ground state (40 atoms, 36 k-points, 6×6×6 k-mesh for the field's response in a reduced basis, spin-polarised): 13 min on 32 vCPUs (AMD EPYC).", "phonopy, phonon spectrum and thermal properties from given force constants (20 atoms): 7 s on 4 vCPUs (AMD EPYC).", "phonopy, phonon density of states from given force constants (20 atoms): 4 s on 4 vCPUs (AMD EPYC).", "phonopy, phonon dispersion from given force constants (20 atoms): 1 s on 4 vCPUs (AMD EPYC).", "Together these used 611 vCPU-hours."]}}